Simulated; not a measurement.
{"property": "local vibrational modes of a defect", "host": "wurtzite GaN", "formula": "GaN", "defect": "an interstitial N paired with an interstitial N", "symbol": "N_i–N_i", "charge": "+2", "space_group_of_the_host": "P6_3mc", "series": ["Local modes of an interstitial N paired with another defect, in wurtzite GaN", "Local modes of N_i–N_i in wurtzite GaN, by charge", "Local modes of N_i–N_i(+2) across hosts"], "method": "Every value is calculated by DFT, and not measured, in the plane-wave PAW program VASP 6.6.1, and is in the meta-GGA r²SCAN unless it's under another method's name. The cell has 72 sites, on the lattice of r²SCAN in our DFT code, with one mean-value k-point, a cutoff of 500 eV and the PAW files Ga_d_GW and N_GW_new. Its charge has a uniform background, and its forces no correction for that. Each run began with a rough one in PBEsol, from neutral atoms, whose mismatch in charge can set off a BRMIX warning there. The form and spin that it starts from were the lowest at this charge in HSE06, in a search of many sites, shapes and spins in our DFT code, on an earlier build, in which this charge is stable for some Fermi levels. That leaves out states whose carrier spreads into the host's bands. Such a search misses a lower form in about 4% of cases. r²SCAN relaxed that start, and moved each light atom (N#2 and N#1) by ±0.02 Å along three axes. The other force constants began as the perfect supercell's in r²SCAN, with guessed springs for new bonds. Those that a local mode needs were then calculated, by further moves along it, until at least 95% of it lay along calculated moves. That analysis is by our own code. To compare methods, the screened hybrid HSE06 and the GGAs PBEsol and RPBE were each set to relax the defect in that cell, and to move it there along the highest of those modes, up to three (only the highest of a degenerate set), allowing for a small change in their shape. All keep that one lattice. Each method's own would change its values. There is no dispersion term, spin–orbit coupling, temperature or zero-point expansion of the lattice.", "lab_check": "For modes of heavier atoms, r²SCAN passed a check against 45 measured lines in semiconductors, with none in an oxide. It found no mode for one. Its harmonic values of the rest were 2.0% off on average and 9% at worst, and its changes between defects in one host were 8% off, with the right sign in 269 of the 270 that were over 3%. HSE06 was about 2% off, and PBEsol and RPBE 3 to 4% too low. Over both H and heavier atoms, 45 isotope shifts were 4.6% off. Most of the measured lines were read in abstracts, reviews and tables, and no mode in a gap of the host's bands was among them.", "known_error": "In 95 defects in oxides, nitrides and other crystals with wide gaps, a cell of about twice this size changed local modes by 0.5% on average and 2.6% at most, but for one that relaxed otherwise. A 2×2×2 k-mesh changed those of about 120 defects by 0.2% on average and 3% at most. Harder PAW files at 950 eV changed 115 defects' modes by 0.5% on average and 7% at most. Moving every atom changed three defects' by at most 0.2%. A mode near a band's edge can count as local in one cell and not in another, and one can be missed if it's weakly localised, above all in a gap, or if it lies mostly on a displaced neighbour. Under 1,000 cm⁻¹ HSE06's values, which come from its forces, are now and then rough. ", "definitions": "A local mode here lies outside the perfect crystal's phonon bands (over 1% above their top, or in a gap and 2.5% clear of them), and has at least 30% of its kinetic energy on the light atoms and their neighbours. The defect's other atoms may have modes of their own, which are given apart, and only where they were calculated and lie over 2% above the bands. The point group is that of the atoms within about 3 Å of the defect, to 0.05 Å. Modes that it makes degenerate are given as one, at their mean, since the cell's shape and its k-points can split them, and can lower the point group too. Wavenumbers are harmonic unless they're called anharmonic, and are for each element's commonest isotope. Whether a mode shows in infrared absorption or Raman scattering isn't calculated. A light atom's force constants and own wavenumbers are with every other atom held, along its three principal axes, and aren't lines of a spectrum. Its quartiles are those of the wavenumbers among which its kinetic energy along that axis is shared once all atoms move. Inside the host's bands these are rough, since they rest mostly on the perfect crystal's force constants, and are no sharp lines. A small v is a vacancy.", "notes": ["The calculated moves show that the defect has a further mode above the host's bands. It has no value here, as it lies mostly on other atoms, or wasn't calculated in full."], "structure_in_r²SCAN": {"shape": "One N lies between the sites, with 2 N at 1.28 to 1.36 Å and 1 Ga at 1.93 Å. One N lies 0.98 Å from a 4-fold site of Ga, with 2 N at 1.28 to 1.34 Å and 1 Ga at 1.90 Å. Those two atoms are 1.28 Å apart. Of the host's other atoms, these have drawn together: Ga–Ga from 3.18 to 2.67 Å and Ga–Ga from 3.18 to 2.67 Å. Of the host's other atoms, these have drawn apart: Ga–N from 1.95 to 3.04 Å and Ga–N from 1.95 to 2.92 Å.", "point_group": "Cs", "atoms_Å": {"N#1": "0.000 0.000 0.000", "N#2": "0.113 -0.056 -1.273", "N#3": "1.116 -0.639 -1.941", "N#4": "-1.143 0.663 0.339", "Ga#5": "-1.502 0.878 -1.638", "Ga#6": "1.240 -0.721 1.294", "N#7": "-0.724 0.428 -4.588", "Ga#8": "0.937 -2.546 -1.348", "Ga#9": "-0.775 2.403 1.219"}, "largest_force_left_eV/Å": 0.009}, "electrons_in_r²SCAN": {"net_spin_μB": 0, "least_gap_within_one_spin_at_the_k_point_eV": 2.31, "energies_of_other_net_spins_above_it_unrelaxed_eV": {"2 μB": 2.3}}, "top_of_the_host's_phonon_bands_in_r²SCAN": "742 cm⁻¹, from the force constants of a perfect cell of 156 sites. Those lack the long-range field of the longest longitudinal optical waves, which may lie higher, or in a gap. Without that field a gap among the optical bands can also close, and a mode in it then isn't listed.", "local_modes": [{"r²SCAN_wavenumber_cm⁻¹": 1387, "degeneracy": 1, "lies": "87% above the host's phonon bands", "motion": "It's shared by N#1 and N#2.", "shares_of_its_kinetic_energy": {"N#2": 0.57, "N#1": 0.38, "N#3": 0.05}, "moves_for_a_longest_of_1": {"N#1": "0.01 -0.01 0.82", "N#2": "0.28 -0.15 -0.95", "N#3": "-0.20 0.12 0.19"}, "changes_of_bonds_with_those_moves": {"N#1–N#2": 1.79, "N#2–N#3": -1.05, "N#2–Ga#5": 0.14, "N#1–N#4": -0.18, "N#1–Ga#6": -0.56}, "direction_of_N#2's_move": "18° from the c axis", "isotopes_in_r²SCAN": [{"change": "¹⁵N in place of ¹⁴N at N#2 and N#1", "wavenumber_cm⁻¹": 1343, "shift_cm⁻¹": -44.0}, {"change": "¹⁵N in place of ¹⁴N at N#3", "wavenumber_cm⁻¹": 1385, "shift_cm⁻¹": -2.2}], "by_method_cm⁻¹": {"r²SCAN": 1387, "HSE06": 1496, "PBEsol": 1387, "RPBE": 1365}, "methods'_range_as_%_of_their_mean": 9.3}, {"r²SCAN_wavenumber_cm⁻¹": 1324, "degeneracy": 1, "lies": "78% above the host's phonon bands", "motion": "It's shared by N#1 and N#2.", "shares_of_its_kinetic_energy": {"N#2": 0.49, "N#1": 0.32, "N#3": 0.15, "N#4": 0.04}, "moves_for_a_longest_of_1": {"N#1": "0.57 -0.34 0.44", "N#2": "-0.86 0.50 -0.10", "N#3": "0.45 -0.26 -0.15", "N#4": "-0.22 0.13 -0.13"}, "changes_of_bonds_with_those_moves": {"N#1–N#2": 0.38, "N#2–N#3": 1.34, "N#2–Ga#5": -1.02, "N#1–N#4": 0.75, "N#1–Ga#6": -0.82}, "direction_of_N#2's_move": "84° from the c axis", "isotopes_in_r²SCAN": [{"change": "¹⁵N in place of ¹⁴N at N#2 and N#1", "wavenumber_cm⁻¹": 1287, "shift_cm⁻¹": -36.2}, {"change": "¹⁵N in place of ¹⁴N at N#3", "wavenumber_cm⁻¹": 1317, "shift_cm⁻¹": -6.5}], "by_method_cm⁻¹": {"r²SCAN": 1324, "HSE06": 1364, "PBEsol": 1295, "RPBE": 1291}, "methods'_range_as_%_of_their_mean": 5.5}, {"r²SCAN_wavenumber_cm⁻¹": 1129, "degeneracy": 1, "lies": "52% above the host's phonon bands", "motion": "It mainly stretches N#4–N#1.", "shares_of_its_kinetic_energy": {"N#1": 0.45, "N#4": 0.38, "N#2": 0.08, "N#3": 0.07}, "moves_for_a_longest_of_1": {"N#1": "0.80 -0.46 -0.38", "N#2": "0.36 -0.21 -0.03", "N#3": "-0.27 0.16 0.24", "N#4": "-0.74 0.43 0.34"}, "changes_of_bonds_with_those_moves": {"N#1–N#2": -0.4, "N#2–N#3": -0.77, "N#2–Ga#5": 0.42, "N#1–N#4": 1.91, "N#1–Ga#6": -0.45}, "direction_of_N#1's_move": "68° from the c axis", "isotopes_in_r²SCAN": [{"change": "¹⁵N in place of ¹⁴N at N#2 and N#1", "wavenumber_cm⁻¹": 1109, "shift_cm⁻¹": -20.0}, {"change": "¹⁵N in place of ¹⁴N at N#4", "wavenumber_cm⁻¹": 1115, "shift_cm⁻¹": -14.2}], "by_method_cm⁻¹": {"r²SCAN": 1129, "HSE06": 1173, "PBEsol": 1143, "RPBE": 1128}, "methods'_range_as_%_of_their_mean": 3.9}, {"r²SCAN_wavenumber_cm⁻¹": 834, "degeneracy": 1, "lies": "12% above the host's phonon bands", "shares_of_its_kinetic_energy": {"N#4": 0.46, "N#3": 0.37, "N#1": 0.1, "N#2": 0.03}, "moves_for_a_longest_of_1": {"N#1": "-0.40 0.24 0.04", "N#2": "0.15 -0.09 -0.20", "N#3": "0.57 -0.32 -0.61", "N#4": "-0.44 0.23 0.87"}, "changes_of_bonds_with_those_moves": {"N#1–N#2": 0.3, "N#2–N#3": 0.62, "N#2–Ga#5": 0.14, "N#1–N#4": 0.24, "N#1–Ga#6": 0.34}, "isotopes_in_r²SCAN": [{"change": "¹⁵N in place of ¹⁴N at N#2 and N#1", "wavenumber_cm⁻¹": 830, "shift_cm⁻¹": -3.9}]}, {"r²SCAN_wavenumber_cm⁻¹": 497, "degeneracy": 1, "lies": "in the gap between the host's phonon bands, from 342 to 538 cm⁻¹", "shares_of_its_kinetic_energy": {"N#3": 0.27, "N#4": 0.26, "Ga#5": 0.09, "N#1": 0.07, "N#7": 0.07, "N#2": 0.07, "Ga#6": 0.03}, "moves_for_a_longest_of_1": {"N#1": "0.39 -0.24 0.24", "N#2": "0.34 -0.18 0.32", "N#3": "0.62 -0.40 0.68", "N#4": "0.67 -0.38 0.59", "Ga#5": "-0.19 0.11 -0.15", "Ga#6": "-0.10 0.06 -0.08", "N#7": "-0.02 0.01 0.52", "Ga#8": "-0.02 0.07 -0.03"}, "changes_of_bonds_with_those_moves": {"N#2–N#3": 0.13, "N#2–Ga#5": 0.68, "N#1–N#4": -0.21, "N#1–Ga#6": -0.64}, "isotopes_in_r²SCAN": [{"change": "¹⁵N in place of ¹⁴N at N#2 and N#1", "wavenumber_cm⁻¹": 495, "shift_cm⁻¹": -2.5}]}, {"r²SCAN_wavenumber_cm⁻¹": 492, "degeneracy": 1, "lies": "in the gap between the host's phonon bands, from 342 to 538 cm⁻¹", "motion": "It's mostly a motion of other atoms, with under a tenth of its kinetic energy on N#2 and N#1.", "shares_of_its_kinetic_energy": {"N#4": 0.4, "N#3": 0.39, "N#2": 0.05, "N#1": 0.04, "Ga#5": 0.03}, "moves_for_a_longest_of_1": {"N#1": "-0.26 0.15 -0.11", "N#2": "0.31 -0.17 -0.07", "N#3": "0.71 -0.44 0.53", "N#4": "-0.50 0.29 -0.82", "Ga#5": "-0.02 0.01 0.11", "Ga#6": "0.06 -0.03 0.02", "N#7": "0.00 0.00 0.09", "Ga#8": "-0.02 0.07 -0.03"}, "changes_of_bonds_with_those_moves": {"N#2–N#3": 0.12, "N#2–Ga#5": 0.34, "N#1–Ga#6": 0.36}, "isotopes_in_r²SCAN": [{"change": "¹⁵N in place of ¹⁴N at N#2 and N#1", "wavenumber_cm⁻¹": 490, "shift_cm⁻¹": -1.6}]}, {"r²SCAN_wavenumber_cm⁻¹": 438, "degeneracy": 1, "lies": "in the gap between the host's phonon bands, from 342 to 538 cm⁻¹", "motion": "It's shared by N#1 and N#2.", "shares_of_its_kinetic_energy": {"N#2": 0.47, "N#1": 0.31, "Ga#5": 0.04, "N#4": 0.04}, "moves_for_a_longest_of_1": {"N#1": "-0.41 -0.69 0.00", "N#2": "0.50 0.87 0.00", "N#3": "0.07 0.12 0.00", "N#4": "-0.14 -0.24 -0.01", "Ga#5": "-0.07 -0.11 0.00", "Ga#6": "0.04 0.07 0.00", "Ga#8": "0.00 -0.05 -0.02", "Ga#9": "0.00 0.05 0.02"}, "direction_of_N#2's_move": "90° from the c axis", "isotopes_in_r²SCAN": [{"change": "¹⁵N in place of ¹⁴N at N#2 and N#1", "wavenumber_cm⁻¹": 426, "shift_cm⁻¹": -11.6}]}, {"r²SCAN_wavenumber_cm⁻¹": 351, "degeneracy": 1, "lies": "in the gap between the host's phonon bands, from 342 to 538 cm⁻¹", "shares_of_its_kinetic_energy": {"N#1": 0.23, "N#2": 0.15, "Ga#9": 0.07, "Ga#8": 0.07, "N#4": 0.03, "N#3": 0.02, "Ga#6": 0.02}, "moves_for_a_longest_of_1": {"N#1": "-0.31 -0.92 -0.25", "N#2": "-0.30 -0.71 -0.26", "N#3": "0.04 -0.20 -0.25", "N#4": "0.07 -0.34 -0.10", "Ga#5": "0.05 0.09 -0.03", "Ga#6": "0.10 0.06 0.09", "Ga#8": "-0.20 0.14 -0.01", "Ga#9": "-0.13 0.19 0.10"}, "changes_of_bonds_with_those_moves": {"N#1–Ga#6": 0.12}, "direction_of_N#1's_move": "76° from the c axis", "isotopes_in_r²SCAN": [{"change": "¹⁵N in place of ¹⁴N at N#2 and N#1", "no_value": "It then mixes with other modes, or no longer counts as local."}]}], "light_atoms_in_r²SCAN": [{"atom": "N#2", "neighbours_Å": {"N#1": 1.279, "N#3": 1.338, "Ga#5": 1.901}, "principal_axes": [{"axis": "0.68 -0.39 -0.62", "force_constant_eV/Å²": 68.8, "own_wavenumber_cm⁻¹": 1156, "quartiles_cm⁻¹": [640, 1320, 1390]}, {"axis": "0.53 -0.32 0.78", "force_constant_eV/Å²": 51.2, "own_wavenumber_cm⁻¹": 997, "quartiles_cm⁻¹": [680, 750, 1320]}, {"axis": "0.50 0.86 0.01", "force_constant_eV/Å²": 8.75, "own_wavenumber_cm⁻¹": 412, "quartiles_cm⁻¹": [340, 440, 440]}]}, {"atom": "N#1", "neighbours_Å": {"N#2": 1.279, "N#4": 1.364, "Ga#6": 1.933}, "principal_axes": [{"axis": "0.46 -0.27 0.85", "force_constant_eV/Å²": 60.6, "own_wavenumber_cm⁻¹": 1085, "quartiles_cm⁻¹": [730, 1320, 1390]}, {"axis": "0.73 -0.42 -0.53", "force_constant_eV/Å²": 48.6, "own_wavenumber_cm⁻¹": 972, "quartiles_cm⁻¹": [350, 1130, 1130]}, {"axis": "0.50 0.86 0.01", "force_constant_eV/Å²": 9.36, "own_wavenumber_cm⁻¹": 426, "quartiles_cm⁻¹": [340, 350, 440]}]}], "bonds_by_method_Å": {"N#1–N#2": {"r²SCAN": 1.279, "HSE06": 1.262, "PBEsol": 1.286, "RPBE": 1.29}}, "host_crystal": {"primitive_cell_Å": ["3.1839 0.0000 0.0000", "-1.5920 2.7574 0.0000", "0.0000 0.0000 5.1846"], "supercell_matrices": {"72 sites": [[-2, 1, 1], [2, -1, 1], [3, 3, 1]]}}, "run_times": ["r²SCAN relaxation, force constants and local modes, in VASP, in the small cell (74 atoms): 7,003 s on 16 vCPUs (AMD EPYC).", "HSE06 relaxation and displacements, in VASP, in the small cell (74 atoms): 2,852 s on 32 vCPUs (AMD EPYC).", "PBEsol relaxation and displacements, in VASP, in the small cell (74 atoms): 526 s on 16 vCPUs (AMD EPYC).", "RPBE relaxation and displacements, in VASP, in the small cell (74 atoms): 687 s on 16 vCPUs (AMD EPYC).", "r²SCAN single point at another spin, in VASP, in the small cell (74 atoms): 177 s on 16 vCPUs (AMD EPYC)."]}